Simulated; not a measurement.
{"title": "Diffusion of Br through Cu, as an interstitial", "series": ["Br in elemental metals, between the sites", "Light impurities in Cu, between the sites"], "method": "Plane-wave PAW DFT in VASP 6.6.1, in a neutral periodic cell of the ideal crystal, of fixed size, with no spin–orbit coupling. The supercells have no spin, though PBEsol tested the guest's main structures for a moment. The learned potentials PET-MAD-S 1.6 and PET-OMat-S 1.0 proposed structures and shaped the optimiser's steps, and give none of the values. r²SCAN relaxed them with quicker settings: a coarse 2×2×2 k-mesh, a smearing of 0.2 eV, a cutoff of 400 eV, and softer PAW datasets, some with fewer semicore shells. Those also gave the guest's force constants, by central differences with the host held still. Its final energies are single points at 500 eV, with the recommended or harder datasets, on a 6×6×6 mesh in the coarse mesh's density (Harris's energy), extrapolated from a smearing of 0.1 eV to none. For those each structure was given any symmetry that it had within 0.1 Å, and stretched to those datasets' lattice, which was relaxed at 800 eV. r²SCAN+rVV10, PBEsol and RPBE gave single points at those structures on the coarse mesh, stretched to each one's own lattice (for r²SCAN+rVV10 only to first order, by the pressure), and take r²SCAN's correction for the mesh and its force constants. Each relaxed its own gases and elements.", "search": "Between them the potentials found 13 forms and tried 98 paths. r²SCAN's runs on those that could matter numbered 38 for single points, 5 for relaxations and 8 for searches for saddles. Each new saddle that converged was followed down to its ends. Twenty random cases were searched again, harder and from another seed but with the same potentials. They gave no path that was over 0.02 eV (1%) lower. The guest may push out a host atom that stays near, but the crystal has no other defect. In a real film, grain boundaries are often much faster than the lattice.", "definitions": "A migration barrier is the highest saddle of the lowest path found on which the guest can travel without end in those directions, over its lowest form. Directions are on the conventional cell's three axes. The diffusivity is a lone interstitial's, from harmonic transition-state theory for each hop found, summed over the crystal's network of them. It counts only the guest's own vibrations, and leaves out the host's, tunnelling, recrossing, expansion, melting and changes of phase. The theory fails where a barrier is under a few kT, and an error of 0.1 eV is 0.75 decades at 400 °C. The activation energy and D₀ are those of the tangent to ln D against 1/kT. The permeability is the interstitials' steady flux times a film's thickness, with 1 bar of each named gas on one side and no guest on the other. It assumes a dilute solution, surfaces in equilibrium with the gases, and that no compound of the guest forms, so under a reactive gas it's only a coefficient, to be scaled down to the guest's real activity. A relaxation volume is the defect's swelling of the crystal at a fixed shape: the rise in the cell's pressure times its volume, over the bulk modulus for an even scaling of the perfect crystal. A free crystal's can differ much where the crystal is anisotropic or its atoms shift under pressure, and a small one even in sign. The strain energy is roughly what the even swelling would release, and hasn't been taken off.", "known_errors": "We found no sound measurement for this sort of guest and host, so these values are unchecked. In tests, a still finer mesh moved barriers by up to 0.04 eV (3%) in eight cases, harder datasets at 600 eV by up to 0.01 eV (1%) in six, and a self-consistent density by as much in five. The fine mesh's own correction can be 0.2 eV (about 10%), so the path that the coarse one chose may not be quite the lowest. The cell's size wasn't tested. Relaxation volumes come from the coarse mesh, and were up to 12% off for five interstitials, and probably about 20% for copper's vacancy, though one doubtful test gave 50%. A hop that seemed to lie well under the highest had only one single point, which can miss its top.", "doubts": ["Some of these results are doubtful; see the notes after them."], "host": {"name": "Cu", "structure": "face-centred cubic", "space_group": "Fm-3m (225)", "r²SCAN lattice constants, Å": [3.574, 3.574, 3.574], "r²SCAN bulk modulus, under a uniform stretch with no relaxation, GPa": 162, "supercell": "108 sites, about 11 Å or more from their images"}, "traps": "In r²SCAN, a vacancy binds this guest by 4.44 eV. With vacancies in equilibrium, r²SCAN has only about 10^-24 of the guests as interstitials at 400 °C. So a measured diffusivity would be that much lower, unless the guest moves faster with vacancies, which wasn't calculated. Such traps lower the effective diffusivity, but not the steady permeation by interstitials.", "values": {"migration barrier in all three dimensions, eV": {"static": {"r²SCAN": 0.39, "r²SCAN+rVV10": 0.39, "PBEsol": 0.38, "RPBE": 0.29}, "with zero-point energies": {"r²SCAN": 0.37, "r²SCAN+rVV10": 0.37, "PBEsol": 0.35, "RPBE": 0.26}}, "agreement": "r²SCAN, r²SCAN+rVV10, PBEsol and RPBE put the lowest static barrier from 0.29 to 0.39 eV, a spread of 26% of r²SCAN's value.", "diffusivity": {"log₁₀ D, with D in m²/s": {"100 °C": {"r²SCAN": -11.7, "r²SCAN+rVV10": -11.7, "PBEsol": -11.5, "RPBE": -10.5}, "400 °C": {"r²SCAN": -9.9, "r²SCAN+rVV10": -9.9, "PBEsol": -9.8, "RPBE": -9.3}, "800 °C": {"r²SCAN": -9.1, "r²SCAN+rVV10": -9.1, "PBEsol": -9.0, "RPBE": -8.7}}, "activation energy at 400 °C, eV": {"r²SCAN": 0.29, "r²SCAN+rVV10": 0.29, "PBEsol": 0.27, "RPBE": 0.2}, "log₁₀ D₀ at 400 °C, with D₀ in m²/s": {"r²SCAN": -7.7, "r²SCAN+rVV10": -7.7, "PBEsol": -7.7, "RPBE": -7.8}}, "log₁₀ of the permeability, in atoms m⁻¹ s⁻¹": {"under Br₂": {"100 °C": {"r²SCAN": -61.1, "r²SCAN+rVV10": -62.6, "PBEsol": -59.4, "RPBE": -54.3}, "400 °C": {"r²SCAN": -25.8, "r²SCAN+rVV10": -26.6, "PBEsol": -24.9, "RPBE": -22.0}, "800 °C": {"r²SCAN": -9.3, "r²SCAN+rVV10": -9.9, "PBEsol": -8.8, "RPBE": -7.0}}, "under HBr and H₂": {"100 °C": {"r²SCAN": -68.8, "r²SCAN+rVV10": -70.2, "PBEsol": -66.9, "RPBE": -61.1}, "400 °C": {"r²SCAN": -30.3, "r²SCAN+rVV10": -31.0, "PBEsol": -29.2, "RPBE": -26.0}, "800 °C": {"r²SCAN": -12.3, "r²SCAN+rVV10": -12.8, "PBEsol": -11.7, "RPBE": -9.7}}}}, "the lowest form, in r²SCAN": {"form": "The guest lies 1.13 Å from the nearest site, which is one of Cu. Site with no atom of its own within 0.7 Å: Cu (1.1 Å from the guest). An atom of Cu (2.2 Å from the guest) lies off the sites, or shares one.", "guest's nearest atoms' distances, Å": {"Cu": [2.19, 2.29, 2.29, 2.29, 2.29, 2.58]}, "guest's Bader charge, e": -0.46, "guest's Bader volume, Å³": 15.9, "quanta of the guest's vibrations, meV": [23, 23, 29], "relaxation volume, Å³": 34.6, "strain energy of the fixed cell, eV": 0.49, "atoms around the guest (x y z from it, Å)": "Cu 2.19 0.00 0.00; Cu -0.81 -2.14 0.00; Cu -0.81 0.00 -2.14; Cu -0.81 0.00 2.14; Cu -0.81 2.14 0.00; Cu -2.58 0.00 0.00; Cu 1.19 -1.83 -1.83; Cu 1.19 -1.83 1.83; Cu 1.19 1.83 -1.83; Cu 1.19 1.83 1.83"}, "the highest saddle for travel in all three dimensions, in r²SCAN": {"on a hop in which": "an atom of Cu moves 1.21 Å and an atom of Cu moves 1.18 Å", "form": "The guest is on a site of Cu, 0.21 Å from its centre. An atom of Cu (3.6 Å from the guest) lies off the sites, or shares one.", "guest's nearest atoms' distances, Å": {"Cu": [2.46, 2.53, 2.53, 2.55, 2.55, 2.64, 2.64, 2.69, 2.69, 2.76, 2.88, 2.88]}, "guest's Bader charge, e": -0.45, "guest's Bader volume, Å³": 17.0, "quanta of the guest's vibrations, meV": [14, 14, 18], "relaxation volume, Å³": 34.8, "strain energy of the fixed cell, eV": 0.49, "atoms around the guest (x y z from it, Å)": "Cu 2.18 0.00 1.13; Cu -1.68 -1.90 0.02; Cu -1.68 1.90 0.02; Cu -1.70 0.00 -1.89; Cu -1.81 0.00 1.79; Cu 0.21 -1.87 -1.85; Cu 0.21 1.87 -1.85; Cu 0.26 -1.83 1.96; Cu 0.26 1.83 1.96; Cu 2.09 0.00 -1.80; Cu 2.09 -1.99 -0.09; Cu 2.09 1.99 -0.09; Cu -3.45 0.00 -0.04"}, "path": {"about": "These hops can be repeated without end, with any steps between forms that differ by under 0.35 Å, which are taken to have no barrier and aren't listed. Energies here are r²SCAN's with the quicker settings, which can be 0.1 eV or more off, over form A, which is the lowest. A form with no energy wasn't fully relaxed in DFT, and its shape may be a learned potential's.", "forms": {"A": {"energy, eV": 0.0, "form": "The guest lies 1.13 Å from the nearest site, which is one of Cu. Site with no atom of its own within 0.7 Å: Cu (1.1 Å from the guest). An atom of Cu (2.2 Å from the guest) lies off the sites, or shares one.", "guest's nearest atoms' distances, Å": {"Cu": [2.19, 2.29, 2.29, 2.29, 2.29, 2.58]}}, "B": {"energy, eV": null, "form": "The guest is on a site of Cu, 0.16 Å from its centre. Site with no atom of its own within 0.7 Å: Cu (3.7 Å from the guest). An atom of Cu (2.5 Å from the guest) lies off the sites, or shares one. An atom of Cu (4.6 Å from the guest) lies off the sites, or shares one.", "guest's nearest atoms' distances, Å": {"Cu": [2.45, 2.54, 2.54, 2.54, 2.54, 2.65, 2.66, 2.66, 2.66, 2.89, 2.89, 2.9, 2.9]}}, "C": {"energy, eV": 0.12, "form": "The guest is on a site of Cu, 0.53 Å from its centre. Site with no atom of its own within 0.7 Å: Cu (3.0 Å from the guest). An atom of Cu (2.3 Å from the guest) lies off the sites, or shares one. An atom of Cu (3.5 Å from the guest) lies off the sites, or shares one.", "guest's nearest atoms' distances, Å": {"Cu": [2.29, 2.39, 2.41, 2.41, 2.43, 2.69, 2.69, 2.73, 2.73]}}, "D": {"energy, eV": 0.2, "form": "The guest is on a site of Cu, 0.07 Å from its centre. Site with no atom of its own within 0.7 Å: Cu (3.5 Å from the guest). An atom of Cu (3.7 Å from the guest) lies off the sites, or shares one. An atom of Cu (3.7 Å from the guest) lies off the sites, or shares one.", "guest's nearest atoms' distances, Å": {"Cu": [2.6, 2.6, 2.63, 2.63, 2.66, 2.66, 2.66, 2.66, 2.67, 2.67, 2.7, 2.7]}}}, "hops": [{"from": "A", "to": "B", "top, eV": null, "note": "No saddle was shown to join these forms. The path is a learned potential's or a straight one, which DFT checked only by single points."}, {"from": "B", "to": "C", "top, eV": null, "note": "No saddle was shown to join these forms. The path is a learned potential's or a straight one, which DFT checked only by single points."}, {"from": "C", "to": "D", "in which": "an atom of Cu moves 1.21 Å and an atom of Cu moves 1.18 Å", "top, eV": 0.39}, {"from": "D", "to": "C", "in which": "an atom of Cu moves 1.21 Å and an atom of Cu moves 1.18 Å", "top, eV": 0.39}, {"from": "C", "to": "B", "top, eV": null, "note": "No saddle was shown to join these forms. The path is a learned potential's or a straight one, which DFT checked only by single points."}, {"from": "B", "to": "A", "top, eV": null, "note": "No saddle was shown to join these forms. The path is a learned potential's or a straight one, which DFT checked only by single points."}, {"from": "A", "to": "A", "top, eV": null, "note": "No saddle was shown to join these forms. The path is a learned potential's or a straight one, which DFT checked only by single points."}]}, "notes_on_the_results": {"doubts": ["The fixed cell holds 0.49 eV of strain with the lowest interstitial, and in a larger one its energy would probably be lower by half of that or more.", "The fixed cell holds 0.49 eV of strain with the highest saddle, and in a larger one its energy would probably be lower by half of that or more.", "At a limiting saddle it's mostly the host's atoms that move, so its prefactor assumes a quantum of 20 meV for them.", "The barrier rests on a hop that DFT checked only by single points, as no descent from a saddle confirmed it. Without that hop the quicker settings give 0.49 eV, in place of 0.39."]}, "run_times": ["a perfect crystal, relaxed in r²SCAN in VASP, 3 runs (1 atoms): 43 to 139 s each on 32 vCPUs (AMD EPYC).", "a perfect crystal, relaxed in PBEsol in VASP, 2 runs (1 atoms): 47 to 59 s each on 32 vCPUs (AMD EPYC).", "a perfect crystal, relaxed in RPBE in VASP, 2 runs (1 atoms): 54 to 70 s each on 32 vCPUs (AMD EPYC, Intel Xeon).", "a perfect crystal, relaxed in r²SCAN+rVV10 in VASP, 2 runs (1 atoms): 77 to 83 s each on 32 vCPUs (Intel Xeon).", "a reference gas, relaxed in r²SCAN in VASP, with its vibrations, 3 runs (2 atoms): 171 to 225 s each on 16 vCPUs (AMD EPYC).", "a reference gas, relaxed in PBEsol in VASP, with its vibrations, 3 runs (2 atoms): 78 to 195 s each on 16 vCPUs (AMD EPYC).", "a reference gas, relaxed in RPBE in VASP, with its vibrations, 3 runs (2 atoms): 80 to 177 s each on 16 vCPUs (AMD EPYC).", "a reference gas, relaxed in r²SCAN+rVV10 in VASP, with its vibrations, 3 runs (2 atoms): 389 to 766 s each on 16 vCPUs (AMD EPYC).", "single points in r²SCAN and r²SCAN+rVV10 in VASP, with Bader charges by critic2, and r²SCAN's levels on the fine mesh, 7 runs (108 to 109 atoms): 1,511 to 7,240 s each on 32 vCPUs (AMD EPYC).", "a PBEsol single point in VASP, on the coarse mesh, 7 runs (108 to 109 atoms): 608 to 877 s each on 16 vCPUs (AMD EPYC, Intel Xeon).", "a RPBE single point in VASP, on the coarse mesh, 7 runs (108 to 109 atoms): 669 to 984 s each on 16 vCPUs (AMD EPYC, Intel Xeon).", "a search for forms and paths with the learned potential PET-MAD-S 1.6, which only proposes structures (109 atoms): 677 s on 8 vCPUs (Intel Xeon).", "a search for forms and paths with the learned potential PET-OMat-S 1.0, which only proposes structures (109 atoms): 509 s on 8 vCPUs (Intel Xeon).", "the choice of the next runs, with any further paths from the learned potential PET-MAD-S 1.6, 12 runs: 3 to 9 s each on 4 vCPUs (AMD EPYC, Intel Xeon).", "a r²SCAN single point in VASP, to screen a proposed structure, 38 runs (109 atoms): 468 to 1,184 s each on 16 vCPUs (AMD EPYC, Intel Xeon).", "a r²SCAN relaxation in VASP, with the guest's force constants, 5 runs (109 atoms): 1,567 to 3,594 s each on 32 vCPUs (AMD EPYC).", "a r²SCAN search for a saddle in VASP, with the guest's force constants and a descent to its ends, 7 runs (109 atoms): 1,591 to 5,485 s each on 32 vCPUs (AMD EPYC, Intel Xeon).", "a r²SCAN search for a saddle in VASP, from an elastic band, with the guest's force constants and a descent to its ends (109 atoms): 4,399 s on 32 vCPUs (AMD EPYC).", "PBEsol single points in VASP, with and without spin, 2 runs (109 atoms): 1,454 to 1,492 s each on 16 vCPUs (AMD EPYC, Intel Xeon)."]}